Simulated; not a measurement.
{"property": "ideal shear strength", "host": "ScN", "host_structure": "rock-salt", "load": "shear on (1 1 0) along [1 -1 0]", "series": ["Ideal strengths of rock-salt ScN", "The ideal strength of rock-salt crystals in shear on (1 1 0) along [1 -1 0]"], "definition": "The crystal's (1 1 0) planes, whose normal is z, are sheared evenly towards [1 -1 0], which is x, with its atoms and the other five stresses relaxed. The ideal strength is the first peak of the true stress against the engineering strain, along a path that keeps the cell's periodicity and the symmetry that the load leaves. It is an upper bound for a crystal with no defects, and real ones usually fail far below it.", "method": "r²SCAN, PBEsol and RPBE each relaxed the crystal and followed its own path, in VASP 6.6.1 (a patched build), in a cell of 2 atoms with 864 k-points and Gaussian smearing of 0.07 eV. All values are from plane waves to 600 eV and the PAW datasets Sc_sv_GW and N_GW_new. Stresses were corrected for the basis's Pulay stress. An optimiser of ours relaxed whatever the load's symmetry leaves free, until what was left should change the stress by about 1% or 0.02 GPa, though a point, even the peak, can be some 6% high where the crystal is about to give way. The highest point was then nudged, within that symmetry, and relaxed again more tightly. A fall of under 2% or 0.03 GPa isn't counted as a peak. The peak is the highest calculated point, so its strain can be off by half a step, and its stress can be about 2% low. HSE06 is a single point at r²SCAN's peak, on 216 k-points. Its stress is the slope of its energy along that path, with r²SCAN's change to the finer mesh added, so it only estimates its own peak. The runs had no spin, and at the highest stress a start from parallel moments found no lower state. r²SCAN's path was tested near its highest stress, and further back if it was unstable there. The test took the phonons by finite displacements (Phonopy), at the 16 wavevectors of a supercell of 32 atoms with 24 k-points, and long waves in every direction from the elastic constants under that stress. It misses instabilities at other wavevectors, and any that has healed by that strain. Wavevectors are in the conventional cell's reciprocal vectors. A long wave's stiffness isn't given where a phonon at Γ is imaginary. Gaps are those on the k-mesh. There is no spin–orbit coupling, zero-point motion or temperature.", "known_errors": "On the cases calculated so far, the main method missed its check against published measurements, most of them taken from abstracts or at second hand: a crystal's lowest limit in shear differed from the stress at an indenter's first pop-in by 38% (1.9 GPa) at the median of 22 crystals, and was the higher in 12, and the order was right in 83% of the pairs whose measurements differ by over 30%. In a sample of cases, a finer k-mesh with less smearing moved most peaks by under 1%, but several metals' by up to 7%. Where a curve pauses, the mesh can also decide whether that pause counts as the first peak, and so change the value severalfold. Single points in a second code, our DFT code, on the same structures gave most peak stresses within 2%, and all over 1 GPa within 6%. Where PBEsol's peak was estimated in the same way as HSE06's, as a test, it missed that functional's own by 1% at the median, but by over 10% in a few cases.", "peak_stress_GPa": {"r2SCAN": 23.1, "PBEsol": 23.8, "RPBE": 18.4, "HSE06": 22.5}, "agreement": "The methods span 5.4 GPa, or 25% of their mean size.", "strain_at_the_peak_percent": {"r2SCAN": 28.0, "PBEsol": 28.0, "RPBE": 24.5}, "how_the_path_ends": {"r2SCAN, PBEsol and RPBE": "The stress passes through a smooth peak."}, "earlier_instability": "In r²SCAN the path becomes unstable at about 5.3% strain and 7.81 GPa, which is 34% of its highest stress, by a soft phonon at q = (0, 0, 1). Beyond that the crystal would leave this path. It may fail there, or turn into a less symmetric form that carries more, which wasn't followed.", "peak_stress_over_modulus_under_this_load_r2SCAN": 0.152, "unstrained_crystal": {"space_group": "Fm-3m (225)", "conventional_cell_to_which_the_indices_refer": {"r2SCAN": {"a_ang": 4.497}, "PBEsol": {"a_ang": 4.467}, "RPBE": {"a_ang": 4.544}}, "modulus_under_this_load_from_the_elastic_constants_r2SCAN_GPa": 152, "the_same_from_a_parabola_through_the_path's_first_three_points_r2SCAN_GPa": 153, "structure_r2SCAN": {"cell_ang": [[-1.59, -2.249, 1.59], [1.59, -2.249, 1.59], [0.0, 0.0, 3.18]], "atoms_ang": ["Sc 0.000 0.000 0.000", "N 0.000 -2.249 3.180"]}}, "path_r2SCAN": {"columns": ["strain_percent", "stress_GPa", "energy_meV_per_atom", "volume_change_percent", "strain_along_z_percent", "the_Sc–N_bond_that_stretches_most_ang", "gap_eV"], "rows": ["0.0 | 0.0 | 0.0 | 0.0 | 0.0 | 2.249 | 0.33", "1.4 | 2.13 | 1.0 | 0.0 | 0.0 | 2.265 | 0.29", "3.5 | 5.26 | 6.6 | 0.2 | 0.1 | 2.291 | 0.24", "7.0 | 10.2 | 25.8 | 0.8 | 0.5 | 2.339 | 0.17", "10.5 | 14.4 | 56.2 | 1.7 | 1.2 | 2.392 | 0.12", "14.0 | 17.8 | 96.0 | 3.0 | 2.1 | 2.451 | 0.09", "17.5 | 20.4 | 142.7 | 4.6 | 3.2 | 2.512 | 0.09", "21.0 | 22.0 | 194.1 | 6.4 | 4.5 | 2.578 | 0.11", "24.5 | 22.9 | 248.3 | 8.4 | 5.9 | 2.645 | 0.14", "28.0 | 23.1 | 303.4 | 10.5 | 7.4 | 2.714 | 0.19", "31.5 | 22.6 | 357.8 | 12.8 | 9.0 | 2.785 | 0.25", "35.0 | 21.9 | 410.7 | 15.2 | 10.6 | 2.856 | 0.32"]}, "tests_of_stability_r2SCAN": {"columns": ["strain_percent", "lowest_phonon", "stiffness_of_the_softest_long_wave_GPa"], "rows": ["3.5 | 4.20 THz at q = (0, 0, 1) | 137.6", "7.0 | 4.04i THz at q = (0, 0, 1) | 120.3", "14.0 | 8.02i THz at q = (0, 0, 1) | –", "24.5 | 10.05i THz at q = (0, 0, 1) | –"]}, "path_PBEsol_strain_percent_and_stress_GPa": "0.0 0.0; 1.4 2.23; 3.5 5.52; 7.0 10.6; 10.5 15.1; 14.0 18.6; 17.5 21.1; 21.0 22.8; 24.5 23.5; 28.0 23.8; 31.5 23.2", "path_RPBE_strain_percent_and_stress_GPa": "0.0 0.0; 1.4 1.75; 3.5 4.34; 7.0 8.38; 10.5 11.9; 14.0 14.5; 17.5 16.6; 21.0 17.7; 24.5 18.4; 28.0 18.4; 31.5 18.0", "at_the_highest_stress_r2SCAN": {"space_group": "C2/m (12)", "stresses_xx_yy_zz_yz_xz_xy_GPa_tension_positive": [-0.01, 0.01, 0.0, 0.0, 23.1, 0.0], "bonds_in_the_cell_with_their_lengths_unstrained_and_here_ang": ["2 Sc–N: 2.25 to 2.71", "2 Sc–N: 2.25 to 2.21", "2 Sc–N: 2.25 to 2.10"], "structure": {"cell_ang": [[-1.219, -2.211, 1.708], [2.11, -2.211, 1.708], [0.89, 0.0, 3.415]], "atoms_ang": ["Sc 0.000 0.000 0.000", "N 0.890 -2.211 3.415"]}}, "gaps_there_on_HSE06's_mesh_eV": {"HSE06": 0.91, "r2SCAN": 0.18}, "run_times": ["r²SCAN relaxation of the crystal, in VASP (2 atoms): 120 s on 16 vCPUs (Intel Xeon).", "r²SCAN relaxations along the path, in VASP (2 atoms): 399 s on 16 vCPUs (Intel Xeon).", "r²SCAN single point at the peak, and a trial of moments, in VASP (2 atoms): 61 s on 16 vCPUs (Intel Xeon).", "HSE06 single point at the peak, in VASP (2 atoms): 560 s on 32 vCPUs (AMD EPYC).", "r²SCAN single point at the peak, in VASP (2 atoms): 17 s on 16 vCPUs (Intel Xeon).", "r²SCAN phonons and stiffness of the unstrained crystal, in VASP (32 atoms): 415 s on 32 vCPUs (AMD EPYC).", "r²SCAN phonons and stiffness of the strained crystal, in VASP, 4 runs (32 atoms): 748 to 974 s each on 32 vCPUs (AMD EPYC, Intel Xeon).", "PBEsol relaxation of the crystal, in VASP (2 atoms): 17 s on 16 vCPUs (AMD EPYC).", "PBEsol relaxations along the path, in VASP (2 atoms): 169 s on 16 vCPUs (Intel Xeon).", "RPBE relaxation of the crystal, in VASP (2 atoms): 12 s on 16 vCPUs (Intel Xeon).", "RPBE relaxations along the path, in VASP (2 atoms): 195 s on 16 vCPUs (AMD EPYC)."]}